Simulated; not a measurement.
{"material": "a (111) superlattice of perovskite SrTiO₃ and BaTiO₃, with 1 and 3 planes of cations in turn, stress-free", "wanted": "its energy against competing phases", "series": ["a (hkl) superlattice of perovskite SrTiO₃ and BaTiO₃, with 1 and 3 planes of cations in turn, stress-free: the layers' plane changes", "a (111) superlattice of perovskite SrTiO₃ and BaTiO₃, stress-free: the number of planes of each changes", "a (111) superlattice of perovskite SrTiO₃ and another oxide, with 1 and 3 planes of cations in turn, stress-free: that oxide changes"], "method": "Plane-wave PAW DFT in VASP 6.6.1 (a patched build, r10), at 0 K and without spin, in a neutral periodic cell, Sr₂Ba₆Ti₈O₂₄. It has a cutoff of 600 eV, mostly the GW potentials, a correction for Pulay stress, and 8 k-points, moved a quarter of a step off Γ. The learned potential PET-MAD searched for distortions from 34 shaken starts, and PBEsol relaxed its lowest minimum. Each functional relaxed the atoms and the lattice itself, and went on downhill wherever a vibration at Γ was unstable, alone or with a strain, whose stiffness was taken from the learned potential. So only distortions with this cell's period were tried. Each other phase has its own search and relaxations, in a cell and on a k-mesh of its own. HSE06's energies are for the r²SCAN+rVV10 structures, as PBEsol's on a fine k-mesh plus the hybrid's change from it on a coarse one.", "definitions": "A formula unit is that of the undoped host, SrTiO₃, with its share of any added or missing atoms. Energies have no zero-point or thermal part, and no surfaces. A cell's framework is the bonds of the cations on Ti's sites, up to 1.3 times each one's mean length. The cell counts as its phase while it keeps most of the ideal framework's bonds, gains few others, and keeps roughly its shape, so it may be tilted, distorted, or rebuilt around a dopant. Coordinations are Hoppe's effective ones. Other compounds of these elements, which weren't tried, may lie lower.", "known_errors": ["These energies have no check against measurements for such oxides.", "No superlattice has a check against measurements.", "In four cases, finer k-meshes moved these energies by up to 1.5 meV per formula unit (6% of that difference), and HSE06's by up to 4 meV (1% of that one).", "The learned potential slightly favours polar forms. Of the first 135 cells that were searched again from another seed, two ended lower, by 1 and 4 meV per formula unit. "], "a_formula_unit_could_split_into": {"perovskite SrTiO₃": 0.25, "perovskite BaTiO₃": 0.75}, "its energy over the compounds into which it could split, in meV per formula unit": {"r²SCAN+rVV10": 25.9, "PBEsol": 20.1, "LDA": 21.7, "HSE06": 26.6, "methods_agree_on_the_sign": "yes"}, "each_phase_in_r²SCAN+rVV10": {"perovskite": {"space_group": "R3m", "a_b_c_A": [3.978, 3.978, 3.978], "volume_per_formula_unit_A3": 62.95, "mean_bond_A_and_coordination": {"Sr": [2.788, 11.7], "Ba": [2.816, 11.9], "Ti": [1.956, 5.4]}, "framework's_bonds": {"ideal": 48, "lost": 0, "new": 0}, "largest_shift_from_an_ideal_site_A": 0.18, "HSE06_gap_eV": 3.74}, "perovskite SrTiO₃": {"space_group": "Cc", "a_b_c_A": [3.899, 3.899, 3.894], "volume_per_formula_unit_A3": 59.2, "mean_bond_A_and_coordination": {"Sr": [2.743, 11.7], "Ti": [1.949, 5.9]}, "framework's_bonds": {"ideal": 24, "lost": 0, "new": 0}, "largest_shift_from_an_ideal_site_A": 0.13, "HSE06_gap_eV": 3.49}, "perovskite BaTiO₃": {"space_group": "R3m", "a_b_c_A": [4.005, 4.005, 4.007], "volume_per_formula_unit_A3": 64.27, "mean_bond_A_and_coordination": {"Ba": [2.829, 11.9], "Ti": [1.952, 5.1]}, "framework's_bonds": {"ideal": 24, "lost": 0, "new": 0}, "largest_shift_from_an_ideal_site_A": 0.19, "HSE06_gap_eV": 3.87}}, "run_times": ["a search with the learned potential PET-MAD, 3 runs (20 to 40 atoms): 81 to 208 s each on 16 vCPUs (AMD EPYC).", "PBEsol relaxation in VASP, 2 runs (40 atoms): 175 to 449 s each on 32 vCPUs (AMD EPYC, Intel Xeon).", "PBEsol forces on displaced atoms in VASP, 5 runs (40 atoms): 1,299 to 2,046 s each on 32 vCPUs (AMD EPYC, Intel Xeon).", "r²SCAN+rVV10 relaxation in VASP (40 atoms): 1,371 s on 32 vCPUs (AMD EPYC).", "PBEsol permittivity and Born charges by perturbation theory in VASP, 2 runs (40 atoms): 2,502 to 2,927 s each on 32 vCPUs (Intel Xeon).", "r²SCAN+rVV10 forces on displaced atoms in VASP, 3 runs (40 atoms): 1,109 to 1,770 s each on 32 vCPUs (AMD EPYC).", "r²SCAN+rVV10 relaxation under constant forces in VASP, 2 runs (40 atoms): 1,435 to 1,576 s each on 32 vCPUs (AMD EPYC).", "r²SCAN+rVV10 levels on a fine mesh in VASP (40 atoms): 702 s on 32 vCPUs (Intel Xeon).", "PBEsol relaxation under constant forces in VASP, 2 runs (40 atoms): 423 to 447 s each on 32 vCPUs (AMD EPYC).", "PBEsol levels on a fine mesh in VASP, 2 runs (40 atoms): 627 to 850 s each on 32 vCPUs (AMD EPYC).", "LDA relaxation in VASP (40 atoms): 676 s on 32 vCPUs (AMD EPYC).", "LDA forces on displaced atoms in VASP, 2 runs (40 atoms): 617 to 1,393 s each on 32 vCPUs (AMD EPYC).", "LDA permittivity and Born charges by perturbation theory in VASP (40 atoms): 2,254 s on 32 vCPUs (AMD EPYC).", "LDA relaxation under constant forces in VASP, 3 runs (40 atoms): 280 to 1,272 s each on 32 vCPUs (AMD EPYC, Intel Xeon).", "LDA levels on a fine mesh in VASP (40 atoms): 398 s on 32 vCPUs (Intel Xeon).", "HSE06 single point in VASP, 3 runs (20 to 40 atoms): 371 to 1,111 s each on 32 vCPUs (AMD EPYC).", "dielectric-dependent hybrid single point in VASP (40 atoms): 638 s on 32 vCPUs (Intel Xeon).", "PBEsol relaxation in VASP, 6 runs (20 atoms): 125 to 316 s each on 16 vCPUs (AMD EPYC, Intel Xeon).", "PBEsol forces on displaced atoms in VASP, 4 runs (20 atoms): 767 to 1,289 s each on 16 vCPUs (AMD EPYC).", "r²SCAN+rVV10 relaxation in VASP, 3 runs (20 atoms): 293 to 1,237 s each on 16 vCPUs (AMD EPYC).", "PBEsol permittivity and Born charges by perturbation theory in VASP, 2 runs (20 atoms): 1,120 to 1,308 s each on 16 vCPUs (AMD EPYC, Intel Xeon).", "r²SCAN+rVV10 forces on displaced atoms in VASP, 5 runs (20 atoms): 593 to 859 s each on 16 vCPUs (AMD EPYC).", "LDA relaxation in VASP, 2 runs (20 atoms): 174 to 856 s each on 16 vCPUs (AMD EPYC, Intel Xeon).", "LDA forces on displaced atoms in VASP, 3 runs (20 atoms): 135 to 547 s each on 16 vCPUs (AMD EPYC).", "PBEsol levels on a fine mesh in VASP, 2 runs (20 atoms): 176 to 291 s each on 16 vCPUs (AMD EPYC)."]}